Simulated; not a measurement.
{"formula": "Ba4GeAt4", "space_group": "C2/m", "property": "orbital make-up of the electronic states", "method": {"name": "r²SCAN+rVV10, with Löwdin's projections of the states", "program": "our DFT code", "known_error": "In our tests on 61 crystals, our DFT code and VASP agreed within 0.05 eV on a centre and 1 point on a share nine times in ten, but another choice of orbitals often changes a share by 10 to 60% of itself, and typically moves a centre by 0.1 eV, or by 0.3 for an early metal's d and 0.7 for a metal's p."}, "notes": ["Our DFT code projects the states on free atoms' orbitals, made orthogonal by Löwdin's method, and our own script averages over energy, so counts and shares are approximate.", "A shell's centre is the mean energy of the middle 80% of its filled states, over all its element's atoms, and its marks are the means around their 10% and 90% points. Its count includes its share of the bonds, so a formally empty shell has one too.", "Energies are from the valence-band top, and states are counted down to −17 eV. A shell may have gaps between its marks, so its centre is a mean and needn't be a level. Weight in a distant band can pull a mark far out, and the centre too.", "The shares of the highest filled and the lowest empty state are means over any states that are degenerate with them. Those within 0.3 eV can differ, since a flatter band nearby can outweigh that state.", "The rest of the states lies in shells that aren't named, such as most elements' outer s, or in no orbital, as between the atoms. Most metals' empty p shells aren't projected on, so their neighbours' counts and shares take in part of that weight.", "The empty d shell of Ba is projected on for the shares, and not for the counts.", "The d shell of Ba is wide enough to take in part of the neighbours' states, so its weight in the filled states can be too high.", "These states are calculated without spin–orbit coupling, which would split At 6p and Ba 5p.", "The remaining notes are on the crystal's structure and ground state.", "Nearly all the compounds of At from which the hull is built are copies of like elements' compounds, so a missing competing phase is likelier than usual.", "Spin–orbit coupling, left out unless a result names it, is strong in At. In our r²SCAN tests it raised four astatides' formation energies by 0.2 eV per At atom, lowered KAtF₄'s by as much, and narrowed the astatides' gaps by up to 0.9 eV."], "caution": "The crystal's structure or ground state is in some doubt; see the notes after the results.", "values": {"filled_shells": {"Ba 5p": {"electrons_per_atom": 6.0, "centre_eV": -14.1, "lower_mark_eV": -14.4, "upper_mark_eV": -13.8}, "Ge 4s": {"electrons_per_atom": 1.7, "centre_eV": -6.57, "lower_mark_eV": -7.0, "upper_mark_eV": -6.4}, "Ge 4p": {"electrons_per_atom": 4.5, "centre_eV": -0.35, "lower_mark_eV": -1.3, "upper_mark_eV": -0.1}, "At 6p": {"electrons_per_atom": 5.7, "centre_eV": -3.75, "lower_mark_eV": -4.3, "upper_mark_eV": -3.2}}, "shares_within_0.3_eV_of_the_valence_band_top_percent": {"Ge 4p": 56, "Ba 5d": 36, "At 6p": 2, "the rest": 7}, "shares_within_0.3_eV_of_the_conduction_band_bottom_percent": {"Ba 5d": 93, "At 6p": 2, "Ge 4p": 1, "the rest": 4}, "shares_of_the_highest_filled_state_percent": {"Ge 4p": 54, "Ba 5d": 42, "At 6p": 2, "the rest": 2}, "shares_of_the_lowest_empty_state_percent": {"Ba 5d": 94, "At 6p": 1, "the rest": 4}}, "structure": {"cell": {"a": 16.643, "b": 4.977, "c": 12.039, "beta": 119.37}, "sites": [["Ba", "4i", 0.1786, 0, 0.2789], ["Ba", "4i", 0.4142, 0, 0.0896], ["Ge", "2a", 0, 0, 0], ["At", "4i", 0.1925, 0, 0.7898], ["At", "4i", 0.3984, 0, 0.58]], "relaxed_in": "r²SCAN+rVV10", "starting_structure": "a guess, made by putting other elements into another crystal's structure, with its cell estimated from like compounds, by learned potentials and a fit to DFT's volumes"}, "ground_state": {"method": "r²SCAN+rVV10", "program": "our DFT code", "energy_above_hull_meV_per_atom": 9, "magnetic_order": "none"}, "notes_on_the_results": {"notes": ["The highest energy at which Ba 5p holds most of the states is −13.74 eV, and the next band begins 7.05 eV above that.", "The remaining notes are on the crystal's structure and ground state.", "At its size, the gap in r²SCAN+rVV10 is typically 20 to 40% too narrow, by our tests, and can be under half the real one."]}, "run_times": {"this_property": ["Our DFT code, r²SCAN+rVV10 single point with density of states, 2 runs (9 atoms, 7×7×7 k-mesh, 12×12×12 k-mesh for the density of states): 74 to 75 s each on 16 vCPUs (AMD EPYC).", "Of these, the runs added for the analysis of the shells (methods run: r²SCAN+rVV10) used 20 vCPU-minutes.", "Of these, the runs added for the analysis of the band edges (methods run: r²SCAN+rVV10) used 20 vCPU-minutes.", "A calculation may also rest on runs that weren't added for it."]}}